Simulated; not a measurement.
{"material": "P4/nmm BaHBr(001) on F-43m CdTe(100)", "family": "junctions of semiconductors and insulators", "design": {"substrate": "CdTe", "film": "BaHBr", "fit": 1}, "method": "One abrupt interface between two stoichiometric slabs in vacuum, at 0 K, with the film strained to the substrate. Indices are on the axes of each space group's standard setting. Each crystal was relaxed beforehand in r²SCAN+rVV10 in VASP. The learned potential PET-MAD ranked its faces and endings, and with D3 chose the arrangement, and but for magnetic metals and some other magnets set the film's thinning and inner displacements and each slab's far face, which DFT holds as they are. r²SCAN+rVV10 in our DFT code (PAW, 480 eV, dipole correction) relaxed up to 6 Å on each side of the interface, and the same atoms of each slab alone, for up to three pairs of endings. The values are those of the pair with the highest work of separation less the cost of its two cuts, which is the potential's less what the bare slabs gain in DFT. Band edges are those of the unstrained bulk crystals in HSE06, plus any spin–orbit shift from r²SCAN in VASP, lined up by the atoms' potentials in each slab's middle, and followed to the interface along any field there.", "check_against_measurements": {"summary": "The valence offsets were compared with published measurements on 103 pairs, whatever face was measured, and the conduction offsets on 40, many of them derived from measured gaps. They were 0.91 and 0.93 eV off (root mean square). Half of the valence offsets were within 0.38 eV, but 19 missed by over 1 eV, and the worst by 3.9 eV. Sorted afterwards, those with a face that is said to be made neutral by a partly filled plane, or with a warning of a field, did no better than predicting no change, and those with a gap of over 6 eV were about 1.2 eV off. The work and the dipole are unchecked. About a fifth of the library was added after this comparison: most of its magnets, ordered alloys and semimetals, every crystal of over 24 atoms, and those with Pr, Nd or a noble gas.", "properties": {"valence offset": {"bar": "missed, with a mean error in a change of 0.92 eV, against a bar of 0.35 and 1.76 for predicting no change", "least_change_taken_as_resolved": "0.95 eV"}, "conduction offset": {"bar": "missed, with a mean error in a change of 0.70 eV, against a bar of 0.35 and 1.42 for predicting no change", "least_change_taken_as_resolved": "0.95 eV"}}}, "known_limit": "Our DFT code often warns that a k-mesh, which is shifted off Γ, lacks the crystal's symmetry. For 107 bulk crystals with that warning, the HSE06 gaps were within 0.1 eV of VASP's. Its effect on the slabs is untested.", "warnings": ["Nothing tests how far the two crystals would react in time, or whether this interface could be grown. Other faces, endings or oxygen contents can give very different values."], "caution": "Some of these results are doubtful; see the notes after them.", "substrate": {"formula": "CdTe", "space_group": "F-43m", "lattice_lengths_A": [6.527, 6.527, 6.527], "face": "(100)", "cells_in_the_ending": 2, "outer_planes_before_relaxing": "Cd, Te₂ at 1.6 Å", "on_the_relaxed_bare_face": "each element's outermost atom lies at a depth of 0.0 Å for Cd and 0.0 Å for Te", "hse06_gap_eV": 1.29, "r2scan_rvv10_gap_without_spin_orbit_coupling_eV": 1.17, "spin_orbit_coupling_included": true, "bare_ionisation_energy_eV": 5.31, "bare_electron_affinity_eV": 4.01}, "film": {"formula": "BaHBr", "space_group": "P4/nmm", "lattice_lengths_A": [4.518, 4.518, 7.338], "face": "(001)", "cells_in_the_ending": 1, "outer_planes_before_relaxing": "Br, Ba at 1.1 Å, H₂ at 2.5 Å", "on_the_relaxed_bare_face": "each element's outermost atom lies at a depth of 0.0 Å for Br, 1.1 Å for Ba and 2.5 Å for H", "note": "The lattice lengths are the unstrained crystal's, and the bare levels the strained film's.", "hse06_gap_eV": 4.08, "r2scan_rvv10_gap_without_spin_orbit_coupling_eV": 3.44, "spin_orbit_coupling_included": true, "bare_ionisation_energy_eV": 6.33, "bare_electron_affinity_eV": 2.25}, "fit": "2 cells of BaHBr(001) on 2 of CdTe(100), with [1-10] along [001], in 42.6 Å² and 64 atoms; the film is strained by +2.2% and +2.2% in the plane and −2.1% along its normal", "values": {"valence_offset_eV": -1.21, "conduction_offset_eV": 1.57, "work_of_separation_J_per_m2": 0.47, "shortest_distance_across_A": 3.09, "interface_dipole_eV": -0.19, "alignment": "straddling (type I), with the lower conduction edge in CdTe and the higher valence edge in CdTe"}, "standard_errors": {}, "definitions": {"valence_offset_eV": "The film's valence edge less the substrate's.", "conduction_offset_eV": "The film's conduction edge less the substrate's.", "work_of_separation_J_per_m2": "The energy to part the interface into two relaxed slabs, with the film still strained.", "shortest_distance_across_A": "The shortest distance between an atom of the substrate and one of the film.", "interface_dipole_eV": "How far joining raises the film's levels against the substrate's, from where a common vacuum level puts them."}, "search": ["the learned potential PET-MAD, with D3's dispersion, relaxed 32 placings of 2 pairs of endings, and has a work of separation of 0.48 J/m² for this one", "CdTe(100) is made neutral by a partly filled outer plane, and ends, before relaxing and in 2 cells of its face, in Cd, Te₂ at 1.6 Å", "BaHBr ends, before relaxing and in one cell of its face, in Br, Ba at 1.1 Å, H₂ at 2.5 Å"], "other_endings": ["in the same DFT with CdTe ending in Te, Cd₂ at 1.6 Å, which ranks 0.54 J/m² behind: valence offset +0.16 eV, conduction offset +2.95 eV, dipole +0.24 eV and work of separation 0.18 J/m², with a bare ionisation energy of 6.25 eV for CdTe and Ba–Te nearest across (its joined cell's furthest atom, of Te, moved 0.68 Å)"], "bonding": "shortest distance across 3.09 Å (Br–Cd, the film's atom first); contacts within 1.17 times their covalent radii and 0.7 Å of both atoms' shortest: Ba–Te 4.7 per nm² at 3.69 Å", "structure": {"cell_A": [[4.615, 4.615, 0.0], [-4.615, 4.615, 0.0], [0.0, 0.0, 56.0]], "symbols": "Cd Te Te Cd Cd Te Te Cd Cd Te Te Cd Cd Te Te Cd Cd Te Te Cd Cd Te Te Cd Cd Te Te Cd Br Ba H H Ba Br Br Ba H H Ba Br Br Ba H H Ba Br Br Ba H H Ba Br Br Ba H H Ba Br Br Ba H H Ba Br", "substrate_atoms": 28, "positions_from_the_learned_potential_A": [[-2.31, 6.92, 7.24], [-0.32, 2.31, 7.28], [0.32, 6.92, 7.27], [0.0, 0.0, 8.95], [0.0, 4.62, 8.96], [2.31, 4.6, 10.6], [-2.31, 4.63, 10.6], [-2.31, 6.92, 12.23], [-2.31, 2.31, 12.23], [0.0, 2.31, 13.86], [-0.0, 6.92, 13.86], [-4.62, 4.62, 15.49], [0.0, 4.62, 15.49], [2.31, 4.62, 17.12], [-2.31, 4.62, 17.12], [-2.31, 6.92, 18.76], [-2.31, 2.31, 18.76], [-0.0, 2.31, 20.39], [-0.0, 6.92, 20.39], [-4.62, 4.62, 22.02], [0.0, 4.62, 22.02], [2.29, 4.6, 23.65], [-2.29, 4.6, 23.65], [-2.32, 6.91, 25.27], [2.3, 6.9, 25.27], [-0.01, 1.96, 26.93], [-0.01, 7.24, 26.93], [-0.04, 4.6, 27.21], [-0.0, 2.28, 48.76], [2.31, 4.59, 47.63], [-0.0, 4.59, 46.27], [-2.31, 6.89, 46.27], [-0.01, 2.28, 44.9], [2.31, 4.59, 43.85], [0.0, 2.28, 41.56], [2.31, 4.59, 40.5], [-0.0, 4.59, 39.12], [-2.3, 6.9, 39.12], [0.0, 2.28, 37.73], [2.31, 4.59, 36.67], [0.0, 2.28, 34.38], [2.3, 4.59, 33.28], [0.0, 4.59, 31.98], [-2.31, 6.89, 31.96], [0.0, 2.26, 30.57], [2.21, 4.6, 29.6], [-0.0, 6.9, 48.76], [-2.31, 4.59, 47.63], [-0.0, 9.2, 46.27], [2.3, 6.89, 46.27], [-0.01, 6.9, 44.9], [-2.31, 4.59, 43.85], [0.0, 6.9, 41.56], [-2.31, 4.59, 40.5], [-0.0, 9.2, 39.12], [2.31, 6.9, 39.12], [0.0, 6.9, 37.73], [-2.31, 4.59, 36.67], [0.0, 6.9, 34.38], [-2.29, 4.59, 33.29], [0.01, 9.21, 31.94], [2.31, 6.9, 31.96], [0.0, 6.93, 30.57], [-2.2, 4.59, 29.58]], "relaxed_positions_A": [[-2.31, 6.92, 7.24], [-0.32, 2.31, 7.28], [0.32, 6.92, 7.27], [0.0, 0.0, 8.95], [0.0, 4.62, 8.96], [2.31, 4.6, 10.6], [-2.31, 4.63, 10.6], [-2.31, 6.92, 12.23], [-2.31, 2.31, 12.23], [0.0, 2.31, 13.86], [0.0, 6.92, 13.86], [-4.62, 4.62, 15.49], [0.0, 4.62, 15.49], [2.31, 4.62, 17.12], [-2.31, 4.62, 17.12], [-2.31, 6.92, 18.76], [-2.31, 2.31, 18.76], [0.0, 2.31, 20.39], [0.0, 6.92, 20.39], [-4.62, 4.62, 22.02], [0.0, 4.62, 22.02], [2.29, 4.61, 23.64], [-2.29, 4.61, 23.65], [-2.31, 6.92, 25.28], [2.3, 6.91, 25.28], [-0.0, 1.96, 26.92], [-0.0, 7.25, 26.92], [-0.01, 4.6, 27.32], [-0.01, 2.29, 48.77], [2.3, 4.6, 47.64], [-0.01, 4.6, 46.28], [-2.31, 6.9, 46.28], [-0.01, 2.29, 44.91], [2.31, 4.6, 43.86], [-0.0, 2.29, 41.57], [2.31, 4.6, 40.51], [-0.0, 4.6, 39.12], [-2.31, 6.9, 39.13], [-0.0, 2.29, 37.74], [2.31, 4.6, 36.68], [-0.0, 2.29, 34.39], [2.3, 4.6, 33.32], [-0.0, 4.6, 31.99], [-2.31, 6.9, 31.96], [-0.0, 2.27, 30.6], [2.19, 4.6, 29.53], [-0.01, 6.91, 48.77], [-2.31, 4.6, 47.64], [-0.01, 9.21, 46.28], [2.3, 6.9, 46.28], [-0.01, 6.91, 44.91], [-2.31, 4.6, 43.86], [-0.0, 6.9, 41.57], [-2.31, 4.6, 40.51], [-0.0, 9.21, 39.12], [2.31, 6.9, 39.13], [-0.0, 6.9, 37.74], [-2.31, 4.6, 36.68], [-0.0, 6.9, 34.39], [-2.3, 4.6, 33.32], [0.0, 9.21, 31.94], [2.31, 6.91, 31.96], [-0.0, 6.93, 30.6], [-2.19, 4.6, 29.52]], "largest_force_eV_per_A": 0.057}, "notes_on_the_results": {"warnings": ["CdTe's bare levels, and so the dipole, are those of its partly filled plane, and may be far from a real surface's. So may the line-up, where the crystals hardly bond.", "The joined cell has rearranged, moving an atom of Cd in CdTe by 1.2 Å, and another search could end elsewhere.", "Alone, the slab of CdTe has rearranged, moving an atom of Cd by 1.6 Å, much as in the joined cell. Its bare levels are that slab's, and the work is measured against it."]}, "run_times": ["structure search with the learned potential PET-MAD and D3 (64 atoms): 138 s on 16 vCPUs (AMD EPYC).", "r²SCAN+rVV10 potentials and edges of a bulk crystal in our DFT code, 2 runs (2 to 6 atoms): 4 s each on 16 vCPUs (AMD EPYC).", "HSE06 band edges of a bulk crystal in our DFT code, 2 runs (2 to 6 atoms): 5 to 9 s each on 16 vCPUs (AMD EPYC).", "r²SCAN+rVV10 relaxation of a slab in our DFT code, 5 runs (28 to 64 atoms): 27 to 201 s each on 16 vCPUs (AMD EPYC).", "r²SCAN+rVV10 single point of a slab in our DFT code, 5 runs (28 to 64 atoms): 14 to 76 s each on 16 vCPUs (AMD EPYC, Intel Xeon)."]}